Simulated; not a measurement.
{"property": "segregation of a dopant, solute or vacancy to a planar fault", "host": "Ir", "host_structure": "fcc", "fault": "top of the slip by 1/6[1 1 -2] on (1 1 1)", "guest": "Pt on a site of Ir", "series": ["Guests on sites of Ir at the top of the slip by 1/6[1 1 -2] on (1 1 1) in fcc Ir"], "definition": "A segregation energy is that of the cell with the guest at a site, less that with it at the reference, 10.0 Å from the fault's middle. A negative one means that the fault binds the guest. The crystal has slipped by 0.58 of the vector, where its energy is highest, so a negative one lowers the barrier to slip.", "method": "r²SCAN, with plane waves and PAW, in a fixed periodic cell of 120 sites, in which the faults lie 22 Å apart and the guest 9.4 Å from its images. The learned potential PET-MAD, which knows no charge, relaxed 15 starts, with the guest or its neighbours pushed off each site. r²SCAN relaxed every atom, from each ideal site, keeping each start's symmetry, with each atomic plane's centre held sideways. The plane waves faded out smoothly about a cutoff of 570 eV, with Gaussian smearing of 0.2 eV, and energies are taken to zero width. It was relaxed on 4×4×1 k-points, and its energy is on 7×7×2. The DFT code's search for lower electronic states ran on each final structure, on the coarser mesh, and included magnetic ones. PBEsol and RPBE repeated the main sites as single points on r²SCAN's structures, at 330 and 330 eV. The structures were scaled by 0.996 for PBEsol and 1.011 for RPBE, which brings the pure host to that functional's own volume. There is no spin–orbit coupling, and no vibration or temperature. Neighbours are listed out to 3.32 Å, or to 1.22 times the nearest one's distance if that is more.", "known_errors": "These segregation energies haven't been checked against measurements. Wider or longer cells, or denser k-meshes, moved the energies of ten substitutional solutes in nonmagnetic elemental metals by 0.005 eV (5%) on average, and at most by 0.02. Larger cells weren't tried in compounds. A search with three times the starts and no symmetry changed one of 13 cases drawn at random, none of them an interstitial, by over 0.01 eV. That was Ni in TiN, by 0.06, which can leave its site in several directions. A metal's expansion is an estimate, corrected by the finer mesh's stress and a guessed stiffness, and can differ by 0.05 Å from its relaxed structure's.", "segregation_energy_on_the_site_nearest_the_fault's_middle_eV": {"r2SCAN": -0.173, "PBEsol": -0.162, "RPBE": -0.156}, "agreement": "The methods agree on the sign. They span 0.017, or 10% of their mean size.", "sites": [{"height_ang": -1.16, "segregation_energy_eV": {"r2SCAN": -0.173, "PBEsol": -0.162, "RPBE": -0.156}, "r2SCAN": {"without_the_guest": {"neighbours_ang": "2 Ir at 2.695, 3 Ir at 2.707, 6 Ir at 2.719, 1 Ir at 3.220", "bader_charge_e": -0.02}, "neighbours_ang": "2 Ir at 2.704, 2 Ir at 2.724, 4 Ir at 2.741, 2 Ir at 2.745, 1 Ir at 2.767, 1 Ir at 3.210", "move_off_the_site_ang": 0.03, "bader_charge_e": -0.18, "segregation_on_the_coarser_mesh_eV": -0.172}}, {"height_ang": -3.37, "segregation_energy_eV": {"r2SCAN": 0.05, "PBEsol": 0.051, "RPBE": 0.049}, "r2SCAN": {"without_the_guest": {"neighbours_ang": "3 Ir at 2.707, 9 Ir at 2.718", "bader_charge_e": 0.02}, "neighbours_ang": "3 Ir at 2.731, 7 Ir at 2.735, 2 Ir at 2.747", "move_off_the_site_ang": 0.01, "bader_charge_e": -0.15, "segregation_on_the_coarser_mesh_eV": 0.046}}, {"height_ang": -5.58, "segregation_energy_eV": {"r2SCAN": 0.016}, "r2SCAN": {"without_the_guest": {"neighbours_ang": "12 Ir at 2.718", "bader_charge_e": 0.0}, "neighbours_ang": "9 Ir at 2.738, 3 Ir at 2.743", "move_off_the_site_ang": 0.0, "bader_charge_e": -0.17, "segregation_on_the_coarser_mesh_eV": 0.015}}, {"height_ang": -7.8, "segregation_energy_eV": {"r2SCAN": 0.001}, "r2SCAN": {"without_the_guest": {"neighbours_ang": "12 Ir at 2.719", "bader_charge_e": 0.0}, "neighbours_ang": "7 Ir at 2.739, 5 Ir at 2.742", "move_off_the_site_ang": 0.0, "bader_charge_e": -0.17, "segregation_on_the_coarser_mesh_eV": -0.005}}, {"height_ang": -10.02, "role": "the reference", "stands_at_eV": 0.0, "r2SCAN": {"without_the_guest": {"neighbours_ang": "12 Ir at 2.719", "bader_charge_e": 0.0}, "neighbours_ang": "9 Ir at 2.739, 3 Ir at 2.742", "move_off_the_site_ang": 0.0, "bader_charge_e": -0.17}}], "change_in_the_fault's_energy_for_each_percent_of_those_sites_mJ_per_m2": {"about": "It's an estimate for dilute guests spread at random, with no segregation. One part sums the energies on the 6 atomic planes of Ir nearest the fault, and is uncertain by about 0.8, from the reference alone. The other is from the fault's own stress, as each per cent changes the lattice by +0.024%, taken as alike along all axes.", "r2SCAN": -5.4, "its_parts": {"from_the_sites": -5.3, "from_the_lattice": 0.0}}, "relaxation_volume_at_the_reference_from_the_cell's_pressure_r2SCAN_ang3": 1.0, "clean_fault_r2SCAN": {"energy_mJ_per_m2": 730, "expansion_along_the_normal_ang": 0.07, "volume_for_each_site_ang3": 14.26}, "perfect_crystal_r2SCAN": {"space_group": "Fm-3m (225)", "unstrained_cell_to_which_the_indices_refer": {"a_ang": 3.845, "b_ang": 3.845, "c_ang": 3.845, "alpha": 90.0, "beta": 90.0, "gamma": 90.0}, "bulk_modulus_at_fixed_shape_and_sites_GPa": 377}, "structures_r2SCAN": {"about": "The atoms are those nearest the guest, in Å from it, with z along the fault's normal.", "cell_ang": [[8.157, -4.709, 0.0], [0.0, 9.419, 0.0], [-0.571, 1.24, 22.269]], "at_a_height_of_-1.16_ang": ["Pt 0.000 0.000 0.000", "Ir -0.590 1.242 2.328", "Ir 0.781 -1.133 2.328", "Ir 1.355 2.363 -0.021", "Ir 2.724 -0.009 -0.021", "Ir -0.014 1.572 -2.245", "Ir 1.356 -0.798 -2.244", "Ir -1.387 2.365 -0.022", "Ir 1.355 -2.385 -0.022", "Ir -1.378 -2.374 -0.024", "Ir -2.745 -0.008 -0.025", "Ir -1.385 -0.800 -2.258", "Ir -1.941 -1.121 2.297", "Ir 2.133 1.231 2.298", "Ir 2.702 1.560 -2.228", "Ir -2.725 1.560 -2.225", "Ir -0.011 -3.142 -2.225", "Ir -3.298 1.234 2.299", "Ir -0.581 -3.474 2.300", "Ir 0.776 3.587 2.301", "Ir 3.494 -1.122 2.302", "Ir -0.584 -0.338 4.508", "Ir -1.943 3.590 2.305", "Ir 2.139 -3.479 2.305", "Ir 4.064 2.346 -0.025", "Ir -0.013 4.698 -0.023", "Ir 4.064 -2.361 -0.023", "Ir 4.069 -0.792 -2.232", "Ir 1.348 0.778 -4.448", "Ir -1.370 3.919 -2.231"], "at_the_reference": ["Pt 0.000 0.000 0.000", "Ir -1.369 -2.371 0.000", "Ir 1.369 2.371 0.000", "Ir 2.738 0.000 0.000", "Ir 1.369 -2.371 0.001", "Ir -2.738 0.000 0.001", "Ir -1.369 2.372 0.000", "Ir 1.370 -0.790 -2.239", "Ir 0.000 -1.581 2.239", "Ir 0.000 1.582 -2.239", "Ir 1.370 0.791 2.239", "Ir -1.369 0.791 2.240", "Ir -1.370 -0.791 -2.239", "Ir -2.715 1.568 -2.218", "Ir 2.715 1.568 -2.218", "Ir -2.715 -1.568 2.218", "Ir 0.000 -3.135 -2.218", "Ir 2.715 -1.568 2.218", "Ir 0.000 3.136 2.218", "Ir -4.078 -2.354 0.000", "Ir 0.000 -4.709 0.000", "Ir -4.078 2.355 0.000", "Ir -2.720 -3.140 -2.222", "Ir 1.359 -3.926 2.222", "Ir 2.721 -3.140 -2.222", "Ir -4.079 0.787 2.222", "Ir 2.720 3.140 2.222", "Ir 4.080 -0.786 -2.222", "Ir -1.359 3.927 -2.222", "Ir -2.721 3.140 2.222"]}, "run_times": ["r²SCAN relaxation of the perfect crystal, in the DFT code (1 atoms): 14 s on 8 vCPUs (AMD EPYC).", "r²SCAN single points of the perfect crystal, in the DFT code (10 atoms): 239 s on 8 vCPUs (AMD EPYC).", "r²SCAN relaxations and single points along a slip, in the DFT code, 2 runs (10 atoms): 245 to 1,993 s each on 16 vCPUs (AMD EPYC).", "a search of a guest's sites and forms on the learned potential PET-MAD (120 atoms): 40 s on 16 vCPUs (Intel Xeon).", "r²SCAN runs of the wide cell without a guest, in the DFT code, 2 runs (120 atoms): 284 to 1,418 s each on 16 vCPUs (AMD EPYC).", "r²SCAN relaxation and single point of a guest at one site, in the DFT code, 5 runs (120 atoms): 1,086 to 4,005 s each on 32 vCPUs (AMD EPYC, Intel Xeon).", "PBEsol search for the perfect crystal's volume, in the DFT code (1 atoms): 5 s on 8 vCPUs (AMD EPYC).", "PBEsol single points on r²SCAN's structures, in the DFT code, 3 runs (120 atoms): 1,116 to 6,682 s each on 16 vCPUs (Intel Xeon).", "RPBE search for the perfect crystal's volume, in the DFT code (1 atoms): 4 s on 8 vCPUs (AMD EPYC).", "RPBE single points on r²SCAN's structures, in the DFT code, 3 runs (120 atoms): 447 to 2,055 s each on 16 vCPUs (AMD EPYC, AMD EPYC 9R45, Intel Xeon Platinum 8375C)."]}